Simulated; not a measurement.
{"property": "how strain changes a point defect's energies", "host": "monoclinic HfO2", "formula": "HfO2", "defect": "Ba on a site of Hf paired with Si on a site of Hf", "symbol": "Ba_Hf–Si_Hf", "method": "Plane-wave PAW DFT, in a supercell of 144 sites with one k-point away from Γ, Gaussian smearing of 0.01 eV and no symmetry, at 0 K and without vibrations, dispersion or spin–orbit coupling. Each charge starts from its own lowest site, structure and spin, which a search of many sites, rebonded shapes and random moves had found in r²SCAN and HSE06, without strain and with an older build. HSE06 relaxed the atoms to 0.005 eV/Å without strain, and to 0.01 at each strain of the series. DD-r²SCAN and r²SCAN each moved the atoms again, without strain. Each method has its own lattice and elastic constants, and its cutoff's middle is 510 eV in HSE06, 570 eV in DD-r²SCAN and 570 eV in r²SCAN. DD-r²SCAN is a dielectric-dependent global hybrid on r²SCAN, whose 22.0% of exact exchange is the inverse of r²SCAN's optical permittivity. Each relaxed cell was searched for lower electronic states. A strained one starts from the unstrained structure and magnetic order, so another form may come lower under strain. Dipoles come from the stress less the perfect supercell's, averaged over the defect's own symmetry. Charged formation energies have Kumagai and Oba's correction, with r²SCAN's static permittivity and its slope in the strain. Their dipoles take the band edge's own slope, in place of the program's estimated offset.", "known_error": "Against measurements, and as a share of their mean size, HSE06 missed the volumes of 12 dopants in Si, Ge, GaAs and diamond by 20% on average, the pressure shifts of 16 levels in Si, Ge, GaAs and InP by 19%, and the traceless dipoles of 6 defects in Si and diamond by 26%, with every clear sign right. Most of those levels' shifts are largely the band's own. No other host was checked, and so no oxide or nitride.", "definitions": "Strain and stress are positive in tension. The conventional cell's a lies along x and its b in the plane of x and y, and tensors are listed as xx, yy, zz, yz, xz and xy. The elastic dipole is minus the formation energy's slope in the strain, with the atoms' chemical potentials fixed. The relaxation volume is that energy's slope in the pressure, where 1 Å³ is 6.24 meV/GPa. It's the crystal's change of volume at a fixed number of sites. An atom's listed neighbours are only its nearest, and may leave out bonds that are over about a tenth longer. A charged defect's values depend on where its electrons go, and have the Fermi level tied to the valence band's top unless they name the conduction band. Where a strain splits either edge, dipoles and slopes take its mean, while the series takes the highest valence state and the lowest conduction one. Under biaxial strain the crystal is a film on the named plane with a free face, and under uniaxial stress a bar along the named direction with free sides, both by linear elasticity. The values hold only for the printed form and its copies under the host's symmetry. Any form on an unlike site or along an unlike bond wasn't strained, though it can lie close in energy and have slopes of the other sign.", "notes": ["By the search it can also take the charge 0 and +1, at which it wasn't strained."], "host_crystal": {"space_group": "P2_1/c", "a_b_c_Å": {"HSE06": [5.127, 5.174, 5.302], "DD-r²SCAN": [5.102, 5.164, 5.274], "r²SCAN": [5.113, 5.182, 5.295]}, "β_in_HSE06_degrees": 99.6, "volume_per_atom_Å3": {"HSE06": 11.56, "DD-r²SCAN": 11.42, "r²SCAN": 11.53}, "bulk_modulus_GPa": {"HSE06": 209, "DD-r²SCAN": 202, "r²SCAN": 195}, "elastic_constants_in_HSE06_GPa": {"C11": 358, "C12": 180, "C13": 107, "C15": 45, "C22": 421, "C23": 174, "C25": -9, "C33": 305, "C35": 2, "C44": 97, "C46": -11, "C55": 101, "C66": 141}, "band_gap_eV": {"HSE06": 5.72, "DD-r²SCAN": 6.59, "r²SCAN": 4.59}, "gap_under_pressure_meV_per_GPa": {"HSE06": 0.4, "DD-r²SCAN": 7.8, "r²SCAN": 5.4}, "dipole_to_add_per_unit_charge_for_the_conduction_band_in_HSE06_eV": [0.9, 1.7, -2.1, 0.0, -2.7, 0.0]}, "states": [{"charge": -2, "net_spin_μB": 0, "structure_in_HSE06": {"point_group_within_0.1_Å": "1", "in_words": "One Si has 5 O at 1.64 to 1.88 Å, and lies 0.46 Å from a site of Hf, which in the perfect crystal has 7 neighbours at a mean 2.15 Å. One Ba has 7 O at 2.36 to 2.78 Å and 1 Hf at 3.26 Å, and lies 0.50 Å from a site of Hf, which in the perfect crystal has 7 neighbours at a mean 2.15 Å. The host's other largest moves are O by 0.87 Å, O by 0.58 Å, O by 0.39 Å and O by 0.38 Å.", "nearest_atoms_Å": ["Si -1.16 -1.35 0.20", "Ba 1.15 1.35 -0.20", "O -0.84 -0.03 -0.73", "O 0.30 -2.14 0.37", "O -2.28 -2.35 1.19", "O -1.96 -2.28 -1.20", "O -0.67 -0.40 1.74", "O 0.38 3.50 0.37", "O 2.39 -0.08 1.27", "O 0.62 2.27 -2.46", "O 2.79 -0.09 -1.62", "O 2.74 2.75 1.42", "O 3.18 2.78 -1.45", "O -2.91 0.33 -1.90", "Hf -1.05 1.09 -2.58"]}, "Bader_charges_and_volumes_in_HSE06": "Si +3.27 e and 3.0 Å³; Ba +1.55 e and 19.8 Å³; the perfect host's Hf +2.77 e and 9.8 Å³; the perfect host's O -1.39 e and 12.5 Å³", "elastic_dipole_eV": {"HSE06": [23.4, 8.9, 9.8, 0.9, 6.2, -12.1], "DD-r²SCAN": [24.9, 8.8, 12.5, 1.1, 6.4, -12.3], "r²SCAN": [24.4, 9.1, 11.9, 1.0, 6.5, -11.7]}, "relaxation_volume_Å3": {"HSE06": 10.8, "DD-r²SCAN": 12.7, "r²SCAN": 12.6}, "relaxation_volume_with_the_Fermi_level_at_the_conduction_band_Å3": {"HSE06": 10.7, "DD-r²SCAN": 10.2, "r²SCAN": 10.9}, "slopes_of_the_formation_energy": {"meV_per_%_of_biaxial_strain": {"(0 0 1)": {"HSE06": -212, "DD-r²SCAN": -198, "r²SCAN": -201}}, "meV_per_%_of_strain_under_uniaxial_stress": {"[1 0 0]": {"HSE06": -157, "DD-r²SCAN": -172, "r²SCAN": -165}}}}], "agreement_of_the_methods": "Each of the defect's volumes and slopes has 3 methods. Of the 4 that aren't close to zero, they agree on every sign, and their range is a median 8% of the largest size.", "series_in_HSE06": {"hydrostatic_pressure": {"volume_change_%": [-1.5, 0.0, 1.5], "pressure_GPa": [3.05, 0.0, -3.16], "band_gap_eV": [5.732, 5.718, 5.723], "charge_-2": {"change_in_formation_energy_meV": [221, 0, -198], "mean_distance_from_Si_to_its_3_nearest_O_Å": [1.701, 1.707, 1.714], "mean_distance_from_Ba_to_its_5_nearest_O_Å": [2.456, 2.467, 2.479]}}, "biaxial_strain_on_(0 0 1)": {"strain_%": [-2.0, -1.0, 0.0, 1.0, 2.0], "stress_GPa": [-8.91, -4.41, 0.0, 4.24, 8.28], "volume_change_per_unit_strain": 1.08, "band_gap_eV": [5.882, 5.782, 5.718, 5.67, 5.63], "rise_of_the_valence_top_beyond_its_mean_slope_meV": [-37, -8, 0, -7, -28], "charge_-2": {"change_in_formation_energy_meV": [448, 214, 0, -209, -417], "mean_distance_from_Si_to_its_3_nearest_O_Å": [1.696, 1.701, 1.707, 1.714, 1.722], "mean_distance_from_Ba_to_its_5_nearest_O_Å": [2.438, 2.452, 2.467, 2.483, 2.499]}}, "uniaxial_stress_along_[1 0 0]": {"strain_%": [-1.0, 0.0, 1.0], "stress_GPa": [-2.48, 0.0, 2.59], "volume_change_per_unit_strain": 0.49, "band_gap_eV": [5.737, 5.718, 5.7], "charge_-2": {"change_in_formation_energy_meV": [152, 0, -162], "mean_distance_from_Si_to_its_3_nearest_O_Å": [1.704, 1.707, 1.71], "mean_distance_from_Ba_to_its_5_nearest_O_Å": [2.465, 2.467, 2.469]}}}, "run_times": ["HSE06 relaxation and search for lower states of the perfect supercell, in the DFT code (144 atoms): 42 s on one H200.", "HSE06 relaxation and search for lower states, in the DFT code (144 atoms): 53 s on one H100.", "HSE06 relaxations and searches for lower states under strain of the perfect supercell, in the DFT code, 2 runs (144 atoms): 76 to 92 s each on one H200.", "HSE06 relaxations and searches for lower states under strain of the perfect supercell, in the DFT code (144 atoms): 138 s on one H100.", "HSE06 relaxations and searches for lower states under strain, in the DFT code (144 atoms): 281 s on one H100.", "DD-r²SCAN relaxation and search for lower states of the perfect supercell, in the DFT code (144 atoms): 56 s on one H200.", "DD-r²SCAN relaxation and search for lower states, in the DFT code (144 atoms): 58 s on one H100.", "r²SCAN relaxation and search for lower states of the perfect supercell, in the DFT code (144 atoms): 178 s on 16 vCPUs (AMD EPYC).", "r²SCAN relaxation and search for lower states, in the DFT code (144 atoms): 353 s on 16 vCPUs (Intel Xeon Platinum 8488C)."]}